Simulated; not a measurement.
{"material": "P-4m2 CdZnTe₂(100) [zincblende (110)] on F-43m AlAs(110)", "family": "junctions of semiconductors and insulators", "design": {"substrate": "AlAs", "film": "CdZnTe2", "fit": 1}, "method": "One abrupt interface between two stoichiometric slabs in vacuum, at 0 K, with the film strained to the substrate. Indices are on the axes of each space group's standard setting. Each crystal was relaxed beforehand in r²SCAN+rVV10 in VASP. The learned potential PET-MAD ranked its faces and endings, and with D3 chose the arrangement, and but for magnetic metals and some other magnets set the film's thinning and inner displacements and each slab's far face, which DFT holds as they are. r²SCAN+rVV10 in our DFT code (PAW, 480 eV, dipole correction) relaxed up to 6 Å on each side of the interface, and the same atoms of each slab alone, for up to three pairs of endings. The values are those of the pair with the highest work of separation less the cost of its two cuts, which is the potential's less what the bare slabs gain in DFT. Band edges are those of the unstrained bulk crystals in HSE06, plus any spin–orbit shift from r²SCAN in VASP, lined up by the atoms' potentials in each slab's middle, and followed to the interface along any field there.", "check_against_measurements": {"summary": "The valence offsets were compared with published measurements on 103 pairs, whatever face was measured, and the conduction offsets on 40, many of them derived from measured gaps. They were 0.91 and 0.93 eV off (root mean square). Half of the valence offsets were within 0.38 eV, but 19 missed by over 1 eV, and the worst by 3.9 eV. Sorted afterwards, those with a face that is said to be made neutral by a partly filled plane, or with a warning of a field, did no better than predicting no change, and those with a gap of over 6 eV were about 1.2 eV off. The work and the dipole are unchecked. About a fifth of the library was added after this comparison: most of its magnets, ordered alloys and semimetals, every crystal of over 24 atoms, and those with Pr, Nd or a noble gas.", "properties": {"valence offset": {"bar": "missed, with a mean error in a change of 0.92 eV, against a bar of 0.35 and 1.76 for predicting no change", "least_change_taken_as_resolved": "0.95 eV"}, "conduction offset": {"bar": "missed, with a mean error in a change of 0.70 eV, against a bar of 0.35 and 1.42 for predicting no change", "least_change_taken_as_resolved": "0.95 eV"}}}, "known_limit": "Our DFT code often warns that a k-mesh, which is shifted off Γ, lacks the crystal's symmetry. For 107 bulk crystals with that warning, the HSE06 gaps were within 0.1 eV of VASP's. Its effect on the slabs is untested.", "warnings": ["Under this face, CdZnTe₂'s ordered cell has planes with unlike shares of Cd and Zn, where a random alloy's are alike. So its bare levels and the values belong to this ordering and ending, and needn't be the alloy's.", "CdZnTe₂ is a small ordered cell, which stands for a crystal whose mixed atoms are usually disordered. Its gap and band edges may differ from a random one's by a few tenths of an eV.", "Nothing tests how far the two crystals would react in time, or whether this interface could be grown. Other faces, endings or oxygen contents can give very different values."], "substrate": {"formula": "AlAs", "space_group": "F-43m", "lattice_lengths_A": [5.667, 5.667, 5.667], "face": "(110)", "cells_in_the_ending": 1, "outer_planes_before_relaxing": "AlAs, AlAs at 2.0 Å", "on_the_relaxed_bare_face": "each element's outermost atom lies at a depth of 0.0 Å for As and 0.7 Å for Al", "hse06_gap_eV": 1.98, "r2scan_rvv10_gap_without_spin_orbit_coupling_eV": 1.76, "spin_orbit_coupling_included": true, "bare_ionisation_energy_eV": 5.74, "bare_electron_affinity_eV": 3.76}, "film": {"formula": "CdZnTe2", "space_group": "P-4m2", "lattice_lengths_A": [4.431, 4.431, 6.381], "face": "(100)", "cells_in_the_ending": 1, "outer_planes_before_relaxing": "ZnTe, CdTe at 2.2 Å", "on_the_relaxed_bare_face": "each element's outermost atom lies at a depth of 0.0 Å for Te, 0.7 Å for Zn and 2.2 Å for Cd", "note": "The lattice lengths are the unstrained crystal's, and the bare levels the strained film's.", "hse06_gap_eV": 1.53, "r2scan_rvv10_gap_without_spin_orbit_coupling_eV": 1.36, "spin_orbit_coupling_included": true, "bare_ionisation_energy_eV": 5.45, "bare_electron_affinity_eV": 3.92}, "fit": "3 cells of CdZnTe₂(100) on 4 of AlAs(110), with [011] along [1-10], in 90.8 Å² and 132 atoms; the film is strained by +4.4% and +2.6% in the plane and −2.2% along its normal", "values": {"valence_offset_eV": 0.37, "conduction_offset_eV": -0.08, "work_of_separation_J_per_m2": 0.52, "shortest_distance_across_A": 2.44, "interface_dipole_eV": 0.08, "alignment": "between types I and II, as the two conduction edges are nearly level"}, "standard_errors": {}, "definitions": {"valence_offset_eV": "The film's valence edge less the substrate's.", "conduction_offset_eV": "The film's conduction edge less the substrate's.", "work_of_separation_J_per_m2": "The energy to part the interface into two relaxed slabs, with the film still strained.", "shortest_distance_across_A": "The shortest distance between an atom of the substrate and one of the film.", "interface_dipole_eV": "How far joining raises the film's levels against the substrate's, from where a common vacuum level puts them."}, "search": ["the learned potential PET-MAD, with D3's dispersion, relaxed 32 placings of 2 pairs of endings, and has a work of separation of 0.54 J/m² for this one", "AlAs ends, before relaxing and in one cell of its face, in AlAs, AlAs at 2.0 Å", "CdZnTe₂ ends, before relaxing and in one cell of its face, in ZnTe, CdTe at 2.2 Å", "CdZnTe₂'s indices are on its ordered cell's axes, and its (100) is the (110) face of its parent zincblende"], "other_endings": ["in the same DFT with CdZnTe₂ ending in CdTe, ZnTe at 2.2 Å, which ranks 0.06 J/m² behind: valence offset +0.31 eV, conduction offset −0.14 eV, dipole −0.10 eV and work of separation 0.46 J/m², with a bare ionisation energy of 5.33 eV for CdZnTe₂ and Cd–Al nearest across (its joined cell's furthest atom, of Cd, moved 1.11 Å)"], "bonding": "shortest distance across 2.44 Å (Zn–Al, the film's atom first); contacts within 1.17 times their covalent radii and 0.7 Å of both atoms' shortest: Zn–Al 1.1 per nm² at 2.44 Å, Zn–As 3.3 per nm² at 2.45–2.60 Å, Te–Al 2.2 per nm² at 2.58–2.64 Å, Te–As 1.1 per nm² at 2.61 Å", "structure": {"cell_A": [[8.015, 0.0, 0.0], [0.0, 11.334, 0.0], [0.0, 0.0, 51.2]], "symbols": "Al As Al As Al As Al As Al As Al As Al As Al As Al As Al As Al As Al As Al As Al As Al As Al As Al As Al As Al As Al As Al As Al As Al As Al As Al As Al As Al As Al As Al As Al As Al As Al As Al As Al As Al As Al As Cd Te Zn Te Cd Te Zn Te Cd Te Zn Te Cd Te Zn Te Cd Te Zn Te Cd Te Zn Te Cd Te Zn Te Cd Te Zn Te Cd Te Zn Te Cd Te Zn Te Cd Te Zn Te Cd Te Zn Te Cd Te Zn Te Cd Te Zn Te Cd Te Zn Te", "substrate_atoms": 72, "positions_from_the_learned_potential_A": [[8.01, 10.91, 7.35], [2.0, 4.08, 6.67], [2.0, 2.85, 8.79], [8.01, 1.43, 8.9], [0.0, 11.32, 10.91], [2.0, 4.22, 10.87], [2.0, 2.83, 12.89], [0.0, 1.42, 12.89], [0.0, 0.0, 14.89], [2.0, 4.25, 14.89], [2.0, 2.83, 16.9], [0.0, 1.42, 16.9], [0.0, 0.01, 18.88], [2.0, 4.25, 18.88], [2.09, 2.76, 20.82], [0.02, 1.48, 20.82], [7.92, 0.23, 22.89], [2.19, 4.01, 22.88], [8.01, 5.24, 7.35], [2.0, 9.75, 6.67], [2.0, 8.52, 8.79], [8.01, 7.09, 8.9], [0.0, 5.65, 10.91], [2.0, 9.89, 10.87], [2.0, 8.5, 12.89], [0.0, 7.08, 12.89], [0.0, 5.67, 14.89], [2.0, 9.92, 14.89], [2.0, 8.5, 16.9], [0.0, 7.08, 16.9], [8.01, 5.66, 18.91], [1.99, 9.92, 18.91], [1.89, 8.59, 20.98], [0.03, 6.99, 21.0], [0.18, 5.46, 22.95], [1.8, 9.95, 23.02], [4.0, 10.91, 7.35], [6.01, 4.08, 6.67], [6.01, 2.85, 8.79], [4.01, 1.43, 8.9], [4.01, 11.32, 10.91], [6.01, 4.22, 10.87], [6.01, 2.83, 12.89], [4.01, 1.42, 12.89], [4.01, 0.0, 14.89], [6.01, 4.25, 14.89], [6.01, 2.83, 16.9], [4.01, 1.42, 16.9], [4.04, 11.29, 18.88], [5.98, 4.26, 18.92], [6.01, 2.84, 20.93], [4.05, 1.33, 20.88], [3.84, 11.28, 22.91], [6.04, 4.22, 23.0], [4.0, 5.24, 7.35], [6.01, 9.75, 6.67], [6.01, 8.52, 8.79], [4.01, 7.09, 8.9], [4.01, 5.65, 10.91], [6.01, 9.89, 10.87], [6.01, 8.5, 12.89], [4.01, 7.08, 12.89], [4.01, 5.67, 14.89], [6.01, 9.92, 14.89], [6.01, 8.5, 16.9], [4.01, 7.08, 16.9], [3.99, 5.68, 18.86], [6.05, 9.88, 18.93], [6.05, 8.39, 20.91], [3.94, 7.21, 20.8], [4.06, 5.33, 22.23], [5.95, 10.02, 22.72], [7.24, 4.34, 43.85], [4.77, 5.44, 44.53], [3.64, 4.63, 42.31], [1.11, 5.68, 42.3], [7.62, 4.62, 40.11], [4.9, 5.53, 40.11], [3.63, 4.62, 37.94], [1.11, 5.68, 37.94], [7.62, 4.62, 35.78], [4.9, 5.53, 35.78], [3.63, 4.62, 33.61], [1.11, 5.68, 33.61], [7.62, 4.62, 31.45], [4.9, 5.53, 31.44], [3.61, 4.62, 29.27], [1.1, 5.71, 29.31], [7.47, 4.84, 27.15], [4.69, 5.31, 26.9], [4.1, 3.82, 24.63], [1.0, 6.24, 25.26], [1.89, 0.57, 43.85], [7.44, 1.66, 44.53], [6.31, 0.85, 42.31], [3.79, 1.9, 42.3], [2.28, 0.84, 40.11], [7.57, 1.75, 40.11], [6.3, 0.85, 37.94], [3.78, 1.9, 37.94], [2.28, 0.84, 35.78], [7.57, 1.75, 35.78], [6.3, 0.85, 33.61], [3.78, 1.9, 33.61], [2.28, 0.84, 31.45], [7.57, 1.75, 31.44], [6.35, 0.82, 29.28], [3.88, 1.93, 29.36], [2.36, 0.88, 27.27], [7.77, 1.97, 27.32], [7.0, 1.0, 25.02], [4.24, 1.29, 25.16], [4.56, 8.12, 43.85], [2.1, 9.21, 44.53], [0.96, 8.41, 42.31], [6.46, 9.46, 42.3], [4.95, 8.4, 40.11], [2.23, 9.31, 40.11], [0.96, 8.4, 37.94], [6.46, 9.46, 37.94], [4.95, 8.4, 35.78], [2.23, 9.31, 35.78], [0.96, 8.4, 33.61], [6.46, 9.46, 33.61], [4.95, 8.4, 31.45], [2.23, 9.31, 31.44], [0.89, 8.39, 29.35], [6.39, 9.41, 29.16], [4.73, 8.15, 27.09], [2.22, 9.41, 27.29], [0.99, 8.81, 25.04], [6.44, 9.49, 25.23]], "relaxed_positions_A": [[8.01, 10.91, 7.35], [2.0, 4.08, 6.67], [2.0, 2.85, 8.79], [8.01, 1.43, 8.9], [0.0, 11.32, 10.91], [2.0, 4.22, 10.87], [2.0, 2.83, 12.89], [0.0, 1.42, 12.89], [0.0, 0.0, 14.89], [2.0, 4.25, 14.89], [2.0, 2.83, 16.9], [0.0, 1.42, 16.9], [0.0, 0.01, 18.89], [2.0, 4.25, 18.88], [2.1, 2.77, 20.83], [0.02, 1.49, 20.83], [7.93, 0.24, 22.92], [2.17, 4.02, 22.91], [8.01, 5.24, 7.35], [2.0, 9.75, 6.67], [2.0, 8.52, 8.79], [8.01, 7.09, 8.9], [0.0, 5.65, 10.91], [2.0, 9.89, 10.87], [2.0, 8.5, 12.89], [0.0, 7.08, 12.89], [0.0, 5.67, 14.89], [2.0, 9.92, 14.89], [2.0, 8.5, 16.9], [0.0, 7.08, 16.9], [8.01, 5.66, 18.92], [1.99, 9.91, 18.91], [1.89, 8.59, 20.98], [0.03, 7.0, 20.99], [0.17, 5.48, 22.95], [1.82, 9.95, 23.02], [4.0, 10.91, 7.35], [6.01, 4.08, 6.67], [6.01, 2.85, 8.79], [4.01, 1.43, 8.9], [4.01, 11.32, 10.91], [6.01, 4.22, 10.87], [6.01, 2.83, 12.89], [4.01, 1.42, 12.89], [4.01, 0.0, 14.89], [6.01, 4.25, 14.89], [6.01, 2.83, 16.9], [4.01, 1.42, 16.9], [4.03, 11.29, 18.89], [5.99, 4.25, 18.92], [6.01, 2.84, 20.95], [4.06, 1.33, 20.89], [3.85, 11.3, 22.93], [6.04, 4.21, 23.01], [4.0, 5.24, 7.35], [6.01, 9.75, 6.67], [6.01, 8.52, 8.79], [4.01, 7.09, 8.9], [4.01, 5.65, 10.91], [6.01, 9.89, 10.87], [6.01, 8.5, 12.89], [4.01, 7.08, 12.89], [4.01, 5.67, 14.89], [6.01, 9.92, 14.89], [6.01, 8.5, 16.9], [4.01, 7.08, 16.9], [3.99, 5.67, 18.86], [6.05, 9.88, 18.92], [6.05, 8.4, 20.91], [3.94, 7.21, 20.81], [4.06, 5.33, 22.24], [5.95, 10.04, 22.73], [7.23, 4.34, 43.86], [4.77, 5.44, 44.55], [3.63, 4.63, 42.33], [1.11, 5.68, 42.31], [7.62, 4.62, 40.13], [4.9, 5.53, 40.13], [3.63, 4.63, 37.96], [1.11, 5.68, 37.96], [7.62, 4.62, 35.8], [4.9, 5.53, 35.79], [3.63, 4.63, 33.63], [1.11, 5.68, 33.63], [7.62, 4.62, 31.46], [4.9, 5.53, 31.46], [3.6, 4.62, 29.28], [1.09, 5.7, 29.33], [7.46, 4.85, 27.17], [4.68, 5.31, 26.92], [4.1, 3.81, 24.65], [0.99, 6.24, 25.27], [1.89, 0.57, 43.86], [7.44, 1.66, 44.55], [6.31, 0.85, 42.33], [3.78, 1.9, 42.31], [2.28, 0.84, 40.13], [7.57, 1.75, 40.13], [6.3, 0.85, 37.96], [3.78, 1.9, 37.96], [2.28, 0.84, 35.8], [7.57, 1.75, 35.79], [6.3, 0.85, 33.63], [3.78, 1.9, 33.63], [2.28, 0.84, 31.46], [7.57, 1.75, 31.46], [6.35, 0.82, 29.28], [3.88, 1.93, 29.38], [2.35, 0.89, 27.29], [7.77, 1.97, 27.35], [7.03, 1.02, 25.04], [4.24, 1.3, 25.18], [4.56, 8.12, 43.86], [2.1, 9.21, 44.55], [0.96, 8.41, 42.33], [6.45, 9.46, 42.31], [4.95, 8.4, 40.13], [2.23, 9.31, 40.13], [0.96, 8.4, 37.96], [6.45, 9.46, 37.96], [4.95, 8.4, 35.8], [2.23, 9.31, 35.79], [0.96, 8.4, 33.63], [6.45, 9.46, 33.63], [4.95, 8.4, 31.46], [2.23, 9.31, 31.46], [0.88, 8.39, 29.35], [6.38, 9.4, 29.17], [4.73, 8.15, 27.09], [2.22, 9.41, 27.31], [1.01, 8.81, 25.04], [6.44, 9.47, 25.23]], "largest_force_eV_per_A": 0.022}, "run_times": ["structure search with the learned potential PET-MAD and D3 (132 atoms): 217 s on 16 vCPUs (Intel Xeon).", "r²SCAN+rVV10 potentials and edges of a bulk crystal in our DFT code, 2 runs (2 to 4 atoms): 4 to 5 s each on 16 vCPUs (AMD EPYC).", "HSE06 band edges of a bulk crystal in our DFT code, 2 runs (2 to 4 atoms): 6 to 8 s each on 16 vCPUs (AMD EPYC).", "r²SCAN+rVV10 relaxation of a slab in our DFT code, 5 runs (60 to 132 atoms): 36 to 268 s each on 16 vCPUs (AMD EPYC).", "r²SCAN+rVV10 single point of a slab in our DFT code, 5 runs (60 to 132 atoms): 36 to 301 s each on 16 vCPUs (AMD EPYC)."]}